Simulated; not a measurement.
{"material": "Pnma Cs₂S(001) on R-3m RbErO₂(10-11)", "family": "junctions of semiconductors and insulators", "design": {"substrate": "RbErO2", "film": "Cs2S", "fit": 1}, "method": "One abrupt interface between two stoichiometric slabs in vacuum, at 0 K, with the film strained to the substrate. Indices are on the axes of each space group's standard setting. Each crystal was relaxed beforehand in r²SCAN+rVV10 in VASP. The learned potential PET-MAD ranked its faces and endings, and with D3 chose the arrangement, and but for magnetic metals and some other magnets set the film's thinning and inner displacements and each slab's far face, which DFT holds as they are. r²SCAN+rVV10 in our DFT code (PAW, 480 eV, dipole correction) relaxed up to 6 Å on each side of the interface, and the same atoms of each slab alone, for up to three pairs of endings. The values are those of the pair with the highest work of separation less the cost of its two cuts, which is the potential's less what the bare slabs gain in DFT. Band edges are those of the unstrained bulk crystals in HSE06, plus any spin–orbit shift from r²SCAN in VASP, lined up by the atoms' potentials in each slab's middle, and followed to the interface along any field there.", "check_against_measurements": {"summary": "The valence offsets were compared with published measurements on 103 pairs, whatever face was measured, and the conduction offsets on 40, many of them derived from measured gaps. They were 0.91 and 0.93 eV off (root mean square). Half of the valence offsets were within 0.38 eV, but 19 missed by over 1 eV, and the worst by 3.9 eV. Sorted afterwards, those with a face that is said to be made neutral by a partly filled plane, or with a warning of a field, did no better than predicting no change, and those with a gap of over 6 eV were about 1.2 eV off. The work and the dipole are unchecked. About a fifth of the library was added after this comparison: most of its magnets, ordered alloys and semimetals, every crystal of over 24 atoms, and those with Pr, Nd or a noble gas.", "properties": {"valence offset": {"bar": "missed, with a mean error in a change of 0.92 eV, against a bar of 0.35 and 1.76 for predicting no change", "least_change_taken_as_resolved": "0.95 eV"}, "conduction offset": {"bar": "missed, with a mean error in a change of 0.70 eV, against a bar of 0.35 and 1.42 for predicting no change", "least_change_taken_as_resolved": "0.95 eV"}}}, "known_limit": "Where our DFT code holds a lanthanide's 4f shell in the core, it uses pslibrary's PAW files with an added f projector. That projector was set by agreement with VASP, so a repeat in VASP isn't wholly independent.", "warnings": ["The 4f electrons of Er are held in the core, as for a trivalent atom, by pslibrary's PAW files with an added f projector that was set by agreement with VASP.", "Nothing tests whether the two crystals would react, or whether this interface could be grown. Other faces, endings or oxygen contents can give very different values."], "caution": "Some of these results are doubtful; see the notes after them.", "substrate": {"formula": "RbErO2", "space_group": "R-3m", "lattice_lengths_A": [3.425, 3.425, 19.4], "face": "(10-11)", "cells_in_the_ending": 2, "outer_planes_before_relaxing": "Rb, O₂ at 0.7 Å, Er₂ at 1.5 Å, O₂ at 2.3 Å", "hse06_gap_eV": 5.09, "r2scan_rvv10_gap_without_spin_orbit_coupling_eV": 4.09, "spin_orbit_coupling_included": true, "bare_ionisation_energy_eV": 3.95, "bare_electron_affinity_eV": -1.14}, "film": {"formula": "Cs2S", "space_group": "Pnma", "lattice_lengths_A": [8.469, 5.354, 10.415], "face": "(001)", "cells_in_the_ending": 1, "outer_planes_before_relaxing": "Cs, S at 0.7 Å, Cs at 1.1 Å, Cs at 2.6 Å", "note": "The lattice lengths are the unstrained crystal's, and the bare levels the strained film's.", "hse06_gap_eV": 3.22, "r2scan_rvv10_gap_without_spin_orbit_coupling_eV": 2.75, "spin_orbit_coupling_included": true, "bare_ionisation_energy_eV": 3.36, "bare_electron_affinity_eV": 0.14}, "fit": "2 cells of Cs₂S(001) on 4 of RbErO₂(10-11), with [100] along [2-31-1], in 89.6 Å² and 160 atoms; the film is strained by +0.8% and −2.0% in the plane and +0.6% along its normal", "values": {"valence_offset_eV": 1.38, "conduction_offset_eV": -0.49, "work_of_separation_J_per_m2": 0.44, "shortest_distance_across_A": 2.85, "interface_dipole_eV": 0.8, "alignment": "straddling (type I), with the lower conduction edge in Cs₂S and the higher valence edge in Cs₂S"}, "standard_errors": {}, "definitions": {"valence_offset_eV": "The film's valence edge less the substrate's.", "conduction_offset_eV": "The film's conduction edge less the substrate's.", "work_of_separation_J_per_m2": "The energy to part the interface into two relaxed slabs, with the film still strained.", "shortest_distance_across_A": "The shortest distance between an atom of the substrate and one of the film.", "interface_dipole_eV": "How far joining raises the film's levels against the substrate's, from where a common vacuum level puts them."}, "search": ["the learned potential PET-MAD, with D3's dispersion, relaxed 32 placings, and has a work of separation of 0.44 J/m² for this one", "RbErO₂(10-11) is made neutral by a partly filled outer plane, and ends, before relaxing and in 2 cells of its face, in Rb, O₂ at 0.7 Å, Er₂ at 1.5 Å, O₂ at 2.3 Å", "Cs₂S ends, before relaxing and in one cell of its face, in Cs, S at 0.7 Å, Cs at 1.1 Å, Cs at 2.6 Å", "the potential has no spin, and was given Y in place of Er"], "other_endings": [], "bonding": "shortest distance across 2.85 Å (Cs–O, the film's atom first); contacts within 1.17 times their covalent radii and 0.7 Å of both atoms' shortest: Cs–O 6.7 per nm² at 2.85–3.58 Å, S–Rb 3.3 per nm² at 3.04–3.56 Å, S–Er 1.1 per nm² at 3.07 Å, Cs–Er 2.2 per nm² at 3.47–4.08 Å, Cs–Rb 5.6 per nm² at 3.51–3.78 Å", "structure": {"cell_A": [[-5.137, -6.542, 0.0], [8.562, -6.542, 0.0], [0.0, 0.0, 56.0]], "symbols": "Rb O O Er Er O O Rb Rb O O Er Er O O Rb Rb O O Er Er O O Rb Rb O O Er Er O O Rb Rb O O Er Er O O Rb Rb O O Er Er O O Rb Rb O O Er Er O O Rb Rb O O Er Er O O Rb Rb O O Er Er O O Rb Rb O O Er Er O O Rb Rb O O Er Er O O Rb Rb O O Er Er O O Rb Rb O O Er Er O O Rb Rb O O Er Er O O Rb Cs S Cs Cs S Cs Cs S Cs Cs S Cs Cs S Cs Cs S Cs Cs S Cs Cs S Cs Cs S Cs Cs S Cs Cs S Cs Cs S Cs Cs S Cs Cs S Cs Cs S Cs Cs S Cs", "substrate_atoms": 112, "positions_from_the_learned_potential_A": [[3.42, -8.57, 6.69], [5.08, -7.32, 8.37], [0.06, -0.75, 8.34], [-0.0, -6.32, 9.24], [-3.42, -6.21, 9.32], [3.4, -11.45, 10.02], [-1.69, -4.92, 10.04], [5.14, -9.27, 10.42], [-0.01, -2.74, 10.37], [6.85, -7.04, 11.32], [3.42, -7.02, 11.35], [3.42, -12.24, 12.16], [-1.7, -5.7, 12.17], [-3.43, -4.45, 12.98], [-0.0, -4.45, 12.98], [-1.71, -2.24, 13.66], [3.42, -8.78, 13.66], [0.0, -0.01, 14.31], [5.14, -6.55, 14.31], [-3.42, -5.29, 15.12], [0.0, -5.29, 15.12], [-1.71, -4.02, 15.93], [3.42, -10.56, 15.93], [0.0, -1.79, 16.59], [5.14, -8.33, 16.59], [-3.42, -6.11, 17.25], [0.0, -6.11, 17.25], [-1.71, -4.84, 18.05], [3.42, -11.38, 18.05], [-0.0, -3.57, 18.86], [5.14, -10.11, 18.86], [3.42, -7.89, 19.52], [6.85, -7.89, 19.52], [-1.71, -5.66, 20.18], [3.42, -12.2, 20.18], [0.0, -4.39, 20.98], [-3.42, -4.39, 20.98], [3.42, -9.67, 21.79], [-1.71, -3.12, 21.79], [5.14, -7.44, 22.45], [0.0, -0.9, 22.45], [-0.0, -5.22, 23.13], [-3.43, -5.22, 23.14], [3.4, -10.48, 23.98], [-1.73, -3.96, 23.93], [5.15, -9.14, 24.76], [-0.03, -2.62, 24.76], [6.79, -6.87, 25.73], [3.39, -6.88, 25.66], [3.47, -11.27, 26.19], [-1.73, -4.76, 26.08], [5.12, -9.84, 26.81], [0.0, -3.41, 26.78], [-1.67, -2.53, 27.98], [3.48, -8.7, 27.67], [-1.75, -6.72, 28.34], [1.71, -2.03, 6.69], [-1.77, -7.32, 8.37], [1.77, -7.29, 8.34], [6.85, -6.32, 9.24], [3.43, -6.21, 9.32], [1.69, -4.9, 10.02], [5.16, -4.92, 10.04], [3.43, -2.73, 10.42], [1.7, -9.29, 10.37], [0.0, -7.04, 11.32], [-3.43, -7.02, 11.35], [1.7, -5.7, 12.16], [5.15, -5.7, 12.17], [3.42, -4.45, 12.98], [1.71, -10.99, 12.98], [0.0, -8.78, 13.66], [1.71, -2.24, 13.66], [1.71, -6.55, 14.31], [-1.71, -6.55, 14.31], [3.42, -5.29, 15.12], [6.85, -5.29, 15.12], [5.14, -4.02, 15.93], [1.71, -4.02, 15.93], [1.71, -8.33, 16.59], [-1.71, -8.33, 16.59], [3.42, -6.11, 17.25], [6.85, -6.11, 17.25], [5.14, -4.84, 18.05], [1.71, -4.84, 18.05], [1.71, -10.11, 18.86], [3.42, -3.57, 18.86], [1.71, -1.34, 19.52], [0.0, -7.89, 19.52], [5.14, -5.66, 20.18], [1.71, -5.66, 20.18], [1.71, -10.93, 20.98], [3.42, -4.39, 20.98], [1.71, -3.12, 21.79], [-0.0, -9.67, 21.79], [-1.71, -7.44, 22.45], [1.71, -7.44, 22.45], [1.72, -11.78, 23.18], [3.42, -5.22, 23.15], [1.72, -3.97, 23.92], [5.16, -3.96, 23.99], [3.41, -2.63, 24.75], [1.73, -9.22, 24.81], [0.08, -6.95, 25.45], [-3.47, -6.91, 25.46], [1.69, -4.73, 26.09], [5.13, -4.71, 26.15], [3.43, -3.36, 26.81], [1.72, -9.93, 27.06], [-0.04, -8.67, 27.55], [1.67, -2.26, 27.68], [-0.1, -0.45, 28.94], [7.77, -7.36, 49.31], [0.29, -3.82, 48.38], [-1.8, -6.46, 48.43], [6.12, -9.48, 46.57], [4.01, -12.13, 46.4], [1.43, -2.37, 45.55], [-1.15, -5.66, 44.02], [6.63, -8.83, 43.34], [3.6, -12.69, 42.95], [0.78, -3.19, 41.42], [-2.24, -7.05, 41.02], [5.53, -10.22, 40.34], [8.1, -6.95, 38.78], [0.32, -3.78, 38.1], [-1.79, -6.46, 37.71], [6.17, -9.42, 36.18], [4.06, -12.1, 35.79], [1.42, -2.39, 35.11], [-1.05, -5.7, 33.73], [6.54, -8.82, 32.85], [3.3, -12.7, 32.63], [0.84, -3.43, 30.77], [-2.5, -7.17, 31.25], [5.34, -10.43, 30.28], [3.49, -4.09, 49.31], [4.57, -7.09, 48.38], [2.48, -9.73, 48.43], [1.84, -6.21, 46.57], [-0.27, -8.86, 46.4], [5.71, -5.64, 45.55], [3.13, -8.93, 44.02], [2.35, -5.56, 43.34], [-0.68, -9.42, 42.95], [5.07, -6.46, 41.42], [2.04, -10.32, 41.02], [1.25, -6.95, 40.34], [3.82, -3.68, 38.78], [4.61, -7.05, 38.1], [2.5, -9.73, 37.71], [1.89, -6.15, 36.18], [-0.22, -8.83, 35.79], [5.7, -5.66, 35.11], [3.15, -8.93, 33.51], [2.46, -5.74, 32.76], [-0.6, -9.68, 32.38], [4.92, -6.77, 30.15], [1.89, -10.81, 30.04], [1.36, -7.55, 29.79]], "relaxed_positions_A": [[3.42, -8.57, 6.69], [5.08, -7.32, 8.37], [0.06, -0.75, 8.34], [-0.0, -6.32, 9.24], [-3.42, -6.21, 9.32], [3.4, -11.45, 10.02], [-1.69, -4.92, 10.04], [5.14, -9.27, 10.42], [-0.01, -2.74, 10.37], [6.85, -7.04, 11.32], [3.42, -7.02, 11.35], [3.42, -12.24, 12.16], [-1.7, -5.7, 12.17], [-3.43, -4.45, 12.98], [-0.0, -4.45, 12.98], [-1.71, -2.24, 13.66], [3.42, -8.78, 13.66], [0.0, -0.01, 14.31], [5.14, -6.55, 14.31], [-3.42, -5.29, 15.12], [0.0, -5.29, 15.12], [-1.71, -4.02, 15.93], [3.42, -10.56, 15.93], [0.0, -1.79, 16.59], [5.14, -8.33, 16.59], [-3.42, -6.11, 17.25], [0.0, -6.11, 17.25], [-1.71, -4.84, 18.05], [3.42, -11.38, 18.05], [0.0, -3.57, 18.86], [5.14, -10.11, 18.86], [3.42, -7.89, 19.52], [6.85, -7.89, 19.52], [-1.71, -5.66, 20.18], [3.42, -12.2, 20.18], [0.0, -4.39, 20.98], [-3.42, -4.39, 20.98], [3.42, -9.67, 21.79], [-1.71, -3.12, 21.79], [5.14, -7.44, 22.45], [0.0, -0.9, 22.45], [0.0, -5.2, 23.09], [-3.43, -5.2, 23.11], [3.4, -10.48, 23.93], [-1.72, -3.96, 23.88], [5.15, -9.17, 24.7], [-0.02, -2.65, 24.7], [6.79, -6.87, 25.7], [3.4, -6.89, 25.61], [3.47, -11.28, 26.09], [-1.72, -4.77, 26.0], [5.12, -9.87, 26.7], [0.01, -3.42, 26.68], [-1.68, -2.52, 27.81], [3.48, -8.75, 27.56], [-1.75, -6.77, 28.26], [1.71, -2.03, 6.69], [-1.77, -7.32, 8.37], [1.77, -7.29, 8.34], [6.85, -6.32, 9.24], [3.43, -6.21, 9.32], [1.69, -4.9, 10.02], [5.16, -4.92, 10.04], [3.43, -2.73, 10.42], [1.7, -9.29, 10.37], [0.0, -7.04, 11.32], [-3.43, -7.02, 11.35], [1.7, -5.7, 12.16], [5.15, -5.7, 12.17], [3.42, -4.45, 12.98], [1.71, -10.99, 12.98], [0.0, -8.78, 13.66], [1.71, -2.24, 13.66], [1.71, -6.55, 14.31], [-1.71, -6.55, 14.31], [3.42, -5.29, 15.12], [6.85, -5.29, 15.12], [5.14, -4.02, 15.93], [1.71, -4.02, 15.93], [1.71, -8.33, 16.59], [-1.71, -8.33, 16.59], [3.42, -6.11, 17.25], [6.85, -6.11, 17.25], [5.14, -4.84, 18.05], [1.71, -4.84, 18.05], [1.71, -10.11, 18.86], [3.42, -3.57, 18.86], [1.71, -1.34, 19.52], [0.0, -7.89, 19.52], [5.14, -5.66, 20.18], [1.71, -5.66, 20.18], [1.71, -10.93, 20.98], [3.42, -4.39, 20.98], [1.71, -3.12, 21.79], [0.0, -9.67, 21.79], [-1.71, -7.44, 22.45], [1.71, -7.44, 22.45], [1.72, -11.76, 23.13], [3.42, -5.2, 23.11], [1.73, -3.96, 23.87], [5.17, -3.96, 23.93], [3.42, -2.66, 24.69], [1.73, -9.25, 24.76], [0.09, -6.95, 25.4], [-3.47, -6.91, 25.39], [1.7, -4.73, 26.01], [5.12, -4.71, 26.06], [3.44, -3.38, 26.7], [1.73, -9.95, 26.94], [-0.04, -8.72, 27.45], [1.68, -2.29, 27.54], [-0.09, -0.5, 28.86], [7.76, -7.37, 49.19], [0.28, -3.82, 48.26], [-1.81, -6.47, 48.31], [6.11, -9.49, 46.45], [4.0, -12.14, 46.28], [1.42, -2.37, 45.43], [-1.16, -5.67, 43.9], [6.62, -8.84, 43.22], [3.59, -12.7, 42.83], [0.77, -3.2, 41.3], [-2.25, -7.06, 40.9], [5.52, -10.23, 40.22], [8.09, -6.96, 38.66], [0.31, -3.78, 37.98], [-1.8, -6.47, 37.59], [6.16, -9.43, 36.06], [4.05, -12.11, 35.67], [1.41, -2.39, 34.99], [-1.08, -5.7, 33.66], [6.55, -8.85, 32.71], [3.28, -12.68, 32.51], [0.82, -3.48, 30.68], [-2.52, -7.2, 31.17], [5.32, -10.45, 30.12], [3.48, -4.09, 49.19], [4.56, -7.09, 48.26], [2.47, -9.74, 48.31], [1.83, -6.22, 46.45], [-0.28, -8.87, 46.28], [5.7, -5.65, 45.43], [3.12, -8.94, 43.9], [2.34, -5.57, 43.22], [-0.69, -9.43, 42.83], [5.05, -6.47, 41.3], [2.03, -10.33, 40.9], [1.24, -6.96, 40.22], [3.81, -3.69, 38.66], [4.59, -7.06, 37.98], [2.48, -9.74, 37.59], [1.88, -6.16, 36.06], [-0.23, -8.84, 35.67], [5.69, -5.66, 34.99], [3.15, -8.94, 33.44], [2.45, -5.75, 32.66], [-0.6, -9.69, 32.28], [4.88, -6.79, 30.01], [1.88, -10.86, 29.87], [1.34, -7.63, 29.69]], "largest_force_eV_per_A": 0.042}, "notes_on_the_results": {"warnings": ["Alone, the slab of RbErO₂ has states deep in its gap, as a face that isn't fully reconstructed does. Its bare levels, the dipole and the work may therefore be far from a real surface's.", "The joined cell has rearranged, moving an atom of Rb in RbErO₂ by 3.4 Å, and another search could end elsewhere."]}, "run_times": ["structure search with the learned potential PET-MAD and D3 (160 atoms): 364 s on 16 vCPUs (AMD EPYC).", "r²SCAN+rVV10 potentials and edges of a bulk crystal in our DFT code, 2 runs (4 to 12 atoms): 5 to 11 s each on 16 vCPUs (AMD EPYC).", "HSE06 band edges of a bulk crystal in our DFT code (4 atoms): 30 s on 16 vCPUs (Intel Xeon).", "HSE06 band edges of a bulk crystal in our DFT code (12 atoms): 7 s on 16 vCPUs (AMD EPYC).", "r²SCAN+rVV10 relaxation of a slab in our DFT code, 3 runs (48 to 160 atoms): 36 to 335 s each on 16 vCPUs (AMD EPYC, Intel Xeon).", "r²SCAN+rVV10 single point of a slab in our DFT code, 3 runs (48 to 160 atoms): 32 to 318 s each on 16 vCPUs (AMD EPYC, Intel Xeon)."]}